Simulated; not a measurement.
{"formula": "Sc7Pt3", "space_group": "P6_3mc", "property": "magnetic ground state among collinear orders", "method": {"name": "r²SCAN", "program": "dft", "known_error": "On metals with no moment on V to Ni or in an f shell in our tests, it told rightly whether a magnet has a net moment or is an antiferromagnet in 4 of 7, gave moments to 7 of 18 that have no magnetic order, and made weak magnets' moments several times too large. Its competing phases and elements may have used any of our builds. Put on one zero, their energies agreed within 0.13 meV per atom in nine of ten, but about one magnetic run in fifty ended in another state."}, "notes": ["The moments are spins alone, and a site's is that within a sphere whose radius is about 0.4 of its atom's shortest bond.", "A label such as Sc1 counts that element's sites, in the structure's order.", "The values with spin–orbit coupling rest on a further run, with no atom moved and the spins started along c. All the others leave it out.", "The polarisation is averaged over about 0.1 eV.", "r²SCAN can give a metal moments that are too large, or that the real one lacks, and can choose the wrong order."], "caution": "Some of these results are doubtful; see the notes after them.", "values": {"magnetic_order": "ferromagnetic", "kind_of_order_is_decided_in_this_method": true, "net_moment_μB_per_formula_unit": 2.86, "magnetisation_T": 0.15, "site_moments_μB": {"Sc1": 0.32, "Sc2": 0.12, "Sc3": 0.22}, "spin_polarisation_at_fermi_level_percent": 32, "with_spin_orbit": {"sizes_of_spin_moments_μB": {"Sc": {"from": 0.1, "to": 0.29}}, "net_spin_moment_μB_per_formula_unit": 2.5}, "without_it_on_the_same_k_points": {"sizes_of_spin_moments_μB": {"Sc": {"from": 0.12, "to": 0.31}}, "net_spin_moment_μB_per_formula_unit": 2.84}, "list_of_orders": [{"order": "parallel spins", "energy_meV_per_magnetic_atom": 0}, {"order": "spins opposed in all of the Sc1–Sc1 pairs at 6.08 Å (0.3 μB on only 1/4 of the Sc)", "energy_meV_per_magnetic_atom": 15.5}, {"order": "no moments", "energy_meV_per_magnetic_atom": 43}]}, "structure": {"cell": {"a": 9.237, "c": 5.853}, "sites": [["Sc", "2b", "1/3", "2/3", 0], ["Sc", "6c", 0.1294, 0.8706, 0.1861], ["Sc", "6c", 0.463, 0.537, 0.4884], ["Pt", "6c", 0.1899, 0.8101, 0.754]], "relaxed_in": "r²SCAN", "starting_structure": "a guess, made by putting other elements into another crystal's structure, and relaxing or resizing it with learned potentials"}, "ground_state": {"method": "r²SCAN", "program": "dft", "energy_above_hull_meV_per_atom": 69}, "notes_on_the_results": {"notes": ["By their coarse meshes of k-points, the list's energies can be several meV off.", "This is the lowest state found from seven collinear starts. The list's distances and energies, per magnetic atom, are from rougher runs with fewer k-points, on the structure relaxed from parallel spins. With the full k-points, and relaxed only where that promised a gain, the best other state lies 15.3 meV per magnetic atom higher. The atoms that count as magnetic here are 4/7 of the Sc."]}}